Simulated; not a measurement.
{"formula": "BaPt3In4", "space_group": "P4/mmm", "property": "Bader charges", "method": {"name": "r²SCAN, with Bader's analysis of the density", "program": "our DFT code", "known_error": "In our tests on over 100 crystals, our DFT code's and VASP's mean charges of an element differed by 0.01 e in the median, and by about 0.3 e at most, in perchlorates, where our DFT code's match a calculation with all the electrons."}, "notes": ["Sites are numbered by element in the order of the structure's list, and are given only where an element's atoms differ by 0.05 e or more.", "A Bader charge is not an oxidation state: in a salt it's usually smaller, and in an alloy it also counts how the atoms share the space.", "Our own script averages the atoms' charges, and gives any maximum of the density on a bond between two like atoms of a non-metal or metalloid to those atoms.", "Electrons between the atoms, as in an electride, count as an atom's unless the density has a maximum there.", "The values leave out spin–orbit coupling."], "structure": {"cell": {"a": 4.565, "c": 8.985}, "sites": [["Ba", "1a", 0, 0, 0], ["Pt", "1b", 0, 0, 0.5], ["Pt", "2h", 0.5, 0.5, 0.1513], ["In", "4i", 0, 0.5, 0.3242]], "relaxed_in": "r²SCAN", "starting_structure": "a guess, made by putting other elements into another crystal's structure, and relaxing or resizing it with learned potentials"}, "values": {"mean_charges_e": {"Ba": 1.33, "Pt": -1.24, "In": 0.6}, "charges_of_unlike_sites_e": {"Pt1": -1.37, "Pt2": -1.18}, "mean_basin_volumes_Å3": {"Ba": 25.6, "Pt": 27.1, "In": 20.1}}, "ground_state": {"method": "r²SCAN", "program": "our DFT code", "energy_above_hull_meV_per_atom": 21, "magnetic_order": "none"}, "run_times": {"this_property": ["Our DFT code, r²SCAN single point with Bader charges (8 atoms, 486 k-points): 25 s on 4 vCPUs (AMD EPYC)."]}}